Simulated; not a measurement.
{"series": "Fe clusters on graphene", "what_changes": "the number of atoms", "about": "These values are gathered from the members' own records, and the series may have further members that aren't given here. A pair of members is compared in the methods that have both. The methods disagree on it if two put it in opposite orders, each by more than any stated margin, and it's otherwise too close to tell if one is within that margin. Signs are counted likewise. A percentage is null where the mean size is within the margin. Agreement between methods doesn't show that they're right.", "quantities": [{"quantity": "heaped less flat, for the whole cluster (positive if flat is lower), in eV", "methods_and_checks": ["Slab DFT in our DFT code, on the lowest flat and heaped clusters that a search with learned potentials and DFT found. Each semilocal method relaxed those, and any hybrid's or VASP's values are single points. A positive binding is a gain. One that breaks or much stretches a bond of the slab counts as reacted, and is used only where no other was found, or where most clusters react. A cluster is heaped if an atom sits on top of others, or stands over 1.2 Å above one and clearly further from the slab, so an upright one counts. Any other is called flat, and can be tilted, puckered or even three-dimensional. Either may be a saddle. This method missed our own marks against measurements. In r²SCAN+rVV10, dimers' binding on metals had a median error of 47% (0.09 eV; always guessing the measured median gives 34%), too strong in 6 of 14, with the right sign in 10 of 11 changes over 0.1 eV. Lone atoms' binding, nearly all on metals, had a median error of 26% (0.53 eV; always guessing the measured median gives 15%), too strong in 21 of 26, with the right sign in 48 of 62 changes over 0.1 eV. Whether the flat cluster of six is the lower gave the observed wetting in 50 of 59 pairs, and wrongly said 'wets' in 9 and 'does not wet' in 0, while guessing that metals alone are wetted gets 50. No nitride, silica or passivated face was among these. The search can miss a form's lowest cluster, and the slab, its mesh or a sheet's cell can be too small. A search of twice the effort from another seed, on 25 random pairs whose surface mostly stays intact, ended over 0.1 eV lower for 8 of 129 structures and as much higher for 1 (by at most 1.2 eV, or 11% of that one's binding against free atoms). It found 6 forms that the first hadn't, and missed 3. With a denser mesh (and a metal one layer thicker) or a wider sheet, the binding per atom of 12 clusters of four against free atoms moved by at most 0.09 eV (2%). Heaped less flat moved by at most 0.11 eV (10% of its mean size), but for one case whose new search missed the lowest heap, by 2.0 eV."], "members": [{"member": "2 atoms", "r²SCAN+rVV10": -0.04, "PBEsol": -0.07, "rev-vdW-DF2": -0.4}, {"member": "3 atoms", "r²SCAN+rVV10": -0.21, "PBEsol": -0.12, "rev-vdW-DF2": -0.14}, {"member": "4 atoms", "r²SCAN+rVV10": -0.76, "PBEsol": -1.16}, {"member": "5 atoms", "r²SCAN+rVV10": -1.49, "PBEsol": -1.22, "rev-vdW-DF2": -1.31}, {"member": "6 atoms", "r²SCAN+rVV10": -2.3, "PBEsol": -1.84, "rev-vdW-DF2": -2.08}], "agreement": {"margin": 0.05, "all methods": {"on_each_member's_sign": {"agree": 4, "disagree": 0, "too_close_to_tell": 1}, "on_each_pair's_order": {"agree": 9, "disagree": 1}}, "PBEsol against r²SCAN+rVV10": {"on_each_member's_sign": {"agree": 4, "disagree": 0, "too_close_to_tell": 1}, "on_each_pair's_order": {"agree": 9, "disagree": 0, "too_close_to_tell": 1}, "mean_difference": 0.078, "mean_absolute_difference_as_percent_of_the_mean_size": 26.0, "mean_absolute_difference_in_changes_between_members_as_percent_of_their_mean_size": 34.8}, "rev-vdW-DF2 against r²SCAN+rVV10": {"on_each_member's_sign": {"agree": 3, "disagree": 0, "too_close_to_tell": 1}, "on_each_pair's_order": {"agree": 5, "disagree": 1}, "mean_difference": 0.0275, "mean_absolute_difference_as_percent_of_the_mean_size": 20.5, "mean_absolute_difference_in_changes_between_members_as_percent_of_their_mean_size": 23.0}}}, {"quantity": "binding of the last atom, against a lone adatom, in eV", "methods_and_checks": ["Slab DFT in our DFT code, on the lowest flat and heaped clusters that a search with learned potentials and DFT found. Each semilocal method relaxed those, and any hybrid's or VASP's values are single points. A positive binding is a gain. One that breaks or much stretches a bond of the slab counts as reacted, and is used only where no other was found, or where most clusters react. A cluster is heaped if an atom sits on top of others, or stands over 1.2 Å above one and clearly further from the slab, so an upright one counts. Any other is called flat, and can be tilted, puckered or even three-dimensional. Either may be a saddle. This method missed our own marks against measurements. In r²SCAN+rVV10, dimers' binding on metals had a median error of 47% (0.09 eV; always guessing the measured median gives 34%), too strong in 6 of 14, with the right sign in 10 of 11 changes over 0.1 eV. Lone atoms' binding, nearly all on metals, had a median error of 26% (0.53 eV; always guessing the measured median gives 15%), too strong in 21 of 26, with the right sign in 48 of 62 changes over 0.1 eV. Whether the flat cluster of six is the lower gave the observed wetting in 50 of 59 pairs, and wrongly said 'wets' in 9 and 'does not wet' in 0, while guessing that metals alone are wetted gets 50. No nitride, silica or passivated face was among these. The search can miss a form's lowest cluster, and the slab, its mesh or a sheet's cell can be too small. A search of twice the effort from another seed, on 25 random pairs whose surface mostly stays intact, ended over 0.1 eV lower for 8 of 129 structures and as much higher for 1 (by at most 1.2 eV, or 11% of that one's binding against free atoms). It found 6 forms that the first hadn't, and missed 3. With a denser mesh (and a metal one layer thicker) or a wider sheet, the binding per atom of 12 clusters of four against free atoms moved by at most 0.09 eV (2%). Heaped less flat moved by at most 0.11 eV (10% of its mean size), but for one case whose new search missed the lowest heap, by 2.0 eV."], "members": [{"member": "2 atoms", "r²SCAN+rVV10": 1.54, "PBEsol": 1.21, "rev-vdW-DF2": 1.72}, {"member": "3 atoms", "r²SCAN+rVV10": 2.23, "PBEsol": 2.53, "rev-vdW-DF2": 2.38}, {"member": "4 atoms", "r²SCAN+rVV10": 2.4, "PBEsol": 2.55, "rev-vdW-DF2": 2.49}, {"member": "5 atoms", "r²SCAN+rVV10": 2.69, "PBEsol": 2.06, "rev-vdW-DF2": 2.32}, {"member": "6 atoms", "r²SCAN+rVV10": 2.9, "PBEsol": 2.66, "rev-vdW-DF2": 2.85}], "agreement": {"margin": 0.05, "all methods": {"on_each_member's_sign": {"agree": 5, "disagree": 0}, "on_each_pair's_order": {"agree": 7, "disagree": 2, "too_close_to_tell": 1}}, "PBEsol against r²SCAN+rVV10": {"on_each_member's_sign": {"agree": 5, "disagree": 0}, "on_each_pair's_order": {"agree": 7, "disagree": 2, "too_close_to_tell": 1}, "mean_difference": -0.15, "mean_absolute_difference_as_percent_of_the_mean_size": 14.0, "mean_absolute_difference_in_changes_between_members_as_percent_of_their_mean_size": 73.6}, "rev-vdW-DF2 against r²SCAN+rVV10": {"on_each_member's_sign": {"agree": 5, "disagree": 0}, "on_each_pair's_order": {"agree": 8, "disagree": 2}, "mean_difference": 0.0, "mean_absolute_difference_as_percent_of_the_mean_size": 7.1, "mean_absolute_difference_in_changes_between_members_as_percent_of_their_mean_size": 40.9}}}, {"quantity": "energy per atom over the bulk metal, in eV", "methods_and_checks": ["Slab DFT in our DFT code, on the lowest flat and heaped clusters that a search with learned potentials and DFT found. Each semilocal method relaxed those, and any hybrid's or VASP's values are single points. A positive binding is a gain. One that breaks or much stretches a bond of the slab counts as reacted, and is used only where no other was found, or where most clusters react. A cluster is heaped if an atom sits on top of others, or stands over 1.2 Å above one and clearly further from the slab, so an upright one counts. Any other is called flat, and can be tilted, puckered or even three-dimensional. Either may be a saddle. This method missed our own marks against measurements. In r²SCAN+rVV10, dimers' binding on metals had a median error of 47% (0.09 eV; always guessing the measured median gives 34%), too strong in 6 of 14, with the right sign in 10 of 11 changes over 0.1 eV. Lone atoms' binding, nearly all on metals, had a median error of 26% (0.53 eV; always guessing the measured median gives 15%), too strong in 21 of 26, with the right sign in 48 of 62 changes over 0.1 eV. Whether the flat cluster of six is the lower gave the observed wetting in 50 of 59 pairs, and wrongly said 'wets' in 9 and 'does not wet' in 0, while guessing that metals alone are wetted gets 50. No nitride, silica or passivated face was among these. The search can miss a form's lowest cluster, and the slab, its mesh or a sheet's cell can be too small. A search of twice the effort from another seed, on 25 random pairs whose surface mostly stays intact, ended over 0.1 eV lower for 8 of 129 structures and as much higher for 1 (by at most 1.2 eV, or 11% of that one's binding against free atoms). It found 6 forms that the first hadn't, and missed 3. With a denser mesh (and a metal one layer thicker) or a wider sheet, the binding per atom of 12 clusters of four against free atoms moved by at most 0.09 eV (2%). Heaped less flat moved by at most 0.11 eV (10% of its mean size), but for one case whose new search missed the lowest heap, by 2.0 eV."], "members": [{"member": "2 atoms", "r²SCAN+rVV10": 3.46, "PBEsol": 3.6, "rev-vdW-DF2": 3.31}, {"member": "3 atoms", "r²SCAN+rVV10": 2.98, "PBEsol": 2.96, "rev-vdW-DF2": 2.8}, {"member": "4 atoms", "r²SCAN+rVV10": 2.69, "PBEsol": 2.64, "rev-vdW-DF2": 2.52}, {"member": "5 atoms", "r²SCAN+rVV10": 2.46, "PBEsol": 2.54, "rev-vdW-DF2": 2.38}, {"member": "6 atoms", "r²SCAN+rVV10": 2.27, "PBEsol": 2.37, "rev-vdW-DF2": 2.21}], "agreement": {"margin": 0.04, "all methods": {"on_each_member's_sign": {"agree": 5, "disagree": 0}, "on_each_pair's_order": {"agree": 10, "disagree": 0}}, "PBEsol against r²SCAN+rVV10": {"on_each_member's_sign": {"agree": 5, "disagree": 0}, "on_each_pair's_order": {"agree": 10, "disagree": 0}, "mean_difference": 0.05, "mean_absolute_difference_as_percent_of_the_mean_size": 2.8, "mean_absolute_difference_in_changes_between_members_as_percent_of_their_mean_size": 17.2}, "rev-vdW-DF2 against r²SCAN+rVV10": {"on_each_member's_sign": {"agree": 5, "disagree": 0}, "on_each_pair's_order": {"agree": 10, "disagree": 0}, "mean_difference": -0.128, "mean_absolute_difference_as_percent_of_the_mean_size": 4.6, "mean_absolute_difference_in_changes_between_members_as_percent_of_their_mean_size": 11.4}}}]}